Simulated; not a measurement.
{"series": "Adsorption of GeH4 on monoclinic HfO₂(001)", "what_changes": "how the surface is ended", "about": "These values are gathered from the members' own records, and the series may have further members that aren't given here. A pair of members is compared in the methods that have both. The methods disagree on it if two put it in opposite orders, each by more than any stated margin, and it's otherwise too close to tell if one is within that margin. Signs are counted likewise. A percentage is null where the mean size is within the margin. Agreement between methods doesn't show that they're right.", "quantities": [{"quantity": "adsorption energy, in eV", "methods_and_checks": ["Plane-wave PAW DFT, with one adsorbate in a periodic slab's cell. A learned potential proposed the poses, r²SCAN+rVV10 relaxed the best, and the other functionals took its lowest structure, which they relaxed again on metals and left as it was elsewhere, so another form may be lower in them. Each value is for the lowest structure found in which the adsorbate stays whole, counted from the clean slab and the free adsorbate, and is negative for binding. A member that reacted in every start, or in effect in its lowest structure, is missing. Reactions weren't searched for and no barrier was calculated, so a member with no remark on a lower product may be only metastable too. Members can also differ in their cell, as each one's coverage shows, and unlike surfaces in their slab's thickness and in how fully they're ended."], "members": [{"member": "bare monoclinic HfO₂(001)", "note": "0.9 per nm²; H bonded to the surface's Hf at 2.26 Å; counted from a metastable form of the clean slab; the search also met a lower product of a reaction, at -1.04 eV in r²SCAN+rVV10; its class is unchecked against measurements", "r²SCAN+rVV10": -0.55, "rev-vdW-DF2": -0.43, "RPBE-D3": -0.39, "HSE06-D3": -0.6, "ωB97M-V": -0.57}, {"member": "fluorinated monoclinic HfO₂(001), with 7.6 bridging F per nm²", "note": "0.9 per nm²; H bonded to the surface's Hf at 2.29 Å; counted from a metastable form of the clean slab; its class is unchecked against measurements", "r²SCAN+rVV10": -0.45, "rev-vdW-DF2": -0.35, "RPBE-D3": -0.34, "HSE06-D3": -0.5, "ωB97M-V": -0.46}, {"member": "aminated monoclinic HfO₂(001), with 3.8 bridging NH₂ and 3.8 bridging OH per nm²", "note": "0.9 per nm²; H partly bonded to the surface's Hf at 2.64 Å; counted from a metastable form of the clean slab; its class is unchecked against measurements", "r²SCAN+rVV10": -0.33, "rev-vdW-DF2": -0.26, "RPBE-D3": -0.33, "HSE06-D3": -0.42, "ωB97M-V": -0.37}, {"member": "hydroxylated monoclinic HfO₂(001), with 7.6 bridging OH per nm²", "note": "0.9 per nm²; H partly bonded to the surface's Hf at 2.70 Å; its class is unchecked against measurements", "r²SCAN+rVV10": -0.34, "rev-vdW-DF2": -0.26, "RPBE-D3": -0.33, "HSE06-D3": -0.41, "ωB97M-V": -0.37}], "agreement": {"margin": 0.05, "all methods": {"on_each_member's_sign": {"agree": 4, "disagree": 0}, "on_each_pair's_order": {"agree": 2, "disagree": 0, "too_close_to_tell": 4}}, "rev-vdW-DF2 against r²SCAN+rVV10": {"on_each_member's_sign": {"agree": 4, "disagree": 0}, "on_each_pair's_order": {"agree": 5, "disagree": 0, "too_close_to_tell": 1}, "mean_difference": 0.0925, "mean_absolute_difference_as_percent_of_the_mean_size": 22.2, "mean_absolute_difference_in_changes_between_members_as_percent_of_their_mean_size": 22.1}, "RPBE-D3 against r²SCAN+rVV10": {"on_each_member's_sign": {"agree": 4, "disagree": 0}, "on_each_pair's_order": {"agree": 2, "disagree": 0, "too_close_to_tell": 4}, "mean_difference": 0.07, "mean_absolute_difference_as_percent_of_the_mean_size": 16.8, "mean_absolute_difference_in_changes_between_members_as_percent_of_their_mean_size": 75.3}, "HSE06-D3 against r²SCAN+rVV10": {"on_each_member's_sign": {"agree": 4, "disagree": 0}, "on_each_pair's_order": {"agree": 5, "disagree": 0, "too_close_to_tell": 1}, "mean_difference": -0.065, "mean_absolute_difference_as_percent_of_the_mean_size": 15.6, "mean_absolute_difference_in_changes_between_members_as_percent_of_their_mean_size": 18.2}, "ωB97M-V against r²SCAN+rVV10": {"on_each_member's_sign": {"agree": 4, "disagree": 0}, "on_each_pair's_order": {"agree": 5, "disagree": 0, "too_close_to_tell": 1}, "mean_difference": -0.025, "mean_absolute_difference_as_percent_of_the_mean_size": 6.0, "mean_absolute_difference_in_changes_between_members_as_percent_of_their_mean_size": 13.0}}}]}